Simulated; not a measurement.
{"formula": "BaSrSn4", "space_group": "P2/m", "property": "plasma frequency and Fermi velocity", "method": {"name": "r²SCAN", "program": "The DFT code and BoltzTraP2 26.3.1", "known_error": "In our tests on 28 metals, its plasma frequencies missed the measured ones by 13% in the median and were mostly too high, most of all in the magnets Fe and FeSn, at 1.7 and 2.6 times the measured."}, "notes": ["BoltzTraP2 interpolated the bands from 15200 irreducible k-points. The sums over the Fermi surface are at 300 K, without spin–orbit coupling. The plasma frequency is Drude's, unscreened. All electrons are taken to have one mean free path λ, which isn't calculated. Correlations that make electrons heavier are left out."], "caution": "Some of these results are doubtful; see the notes after them.", "structure": {"cell": {"a": 5.547, "b": 4.646, "c": 8.037, "beta": 90.16}, "sites": [["Ba", "1a", 0, 0, 0], ["Sr", "1f", 0, 0.5, 0.5], ["Sn", "2m", 0.3804, 0, 0.6608], ["Sn", "2n", 0.4039, 0.5, 0.172]], "relaxed_in": "r²SCAN", "starting_structure": "a guess, made by putting other elements into another crystal's structure, and relaxing or resizing it with learned potentials"}, "values": {"plasma_frequency_eV": 1.08, "rms_fermi_velocity_1e5_m_per_s": 5.28, "resistivity_times_mean_free_path_1e-16_ohm_m2": 246, "lowest_plasma_frequency_eV": 0.7, "highest_plasma_frequency_eV": 1.27, "resistivity_times_mean_free_path_along_best_axis_1e-16_ohm_m2": 173, "resistivity_times_mean_free_path_along_worst_axis_1e-16_ohm_m2": 586}, "ground_state": {"method": "r²SCAN", "program": "dft", "energy_above_hull_meV_per_atom": 6, "magnetic_order": "none"}, "notes_on_the_results": {"notes": ["The plasma frequency is 1.27 eV along c, 1.17 along b and 0.70 along a, with a root mean square of 1.08. On their own k-mesh, these sums have 0.055 states per eV and atom at the Fermi level.", "The resistivity times λ is 173 × 10⁻¹⁶ Ω m² along c, 211 along b and 586 along a, with a harmonic mean of 246.", "In this method it has few carriers, whose number rests on a slight overlap of the bands, so these figures are only rough."]}, "run_times": {"this_property": ["r²SCAN single point with band energies (6 atoms, 120 k-points, bands at 104 k-points): 17 s on 4 vCPUs (AMD EPYC).", "r²SCAN single point with band energies, 15 runs (6 atoms, 120 k-points): from 10 s (bands at 320 k-points) to 41 s (bands at 2,783 k-points) on 16 vCPUs (AMD EPYC), summing to 5.8 min.", "BoltzTraP2, band interpolation and Boltzmann transport, 4 runs (6 atoms, 3 bands): from 2 s (104 irreducible k-points) to 22 s (1,974 irreducible k-points) on 4 vCPUs (AMD EPYC), summing to 30 s.", "BoltzTraP2, band interpolation and Boltzmann transport, 2 runs (6 atoms, 3 bands): 65 s (5,566 irreducible k-points) and 12 min (15,200 irreducible k-points) on 32 vCPUs.", "Together these used 8.7 vCPU-hours."]}}